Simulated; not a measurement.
{"material": "Fdd2 Sr₃P₄(110) on I-42m Ag₂ZnSnS₄(110)", "family": "junctions of semiconductors and insulators", "design": {"substrate": "Ag2ZnSnS4", "film": "Sr3P4", "fit": 1}, "method": "One abrupt interface between two stoichiometric slabs in vacuum, at 0 K, with the film strained to the substrate. Indices are on the axes of each space group's standard setting. Each crystal was relaxed beforehand in r²SCAN+rVV10 in VASP. The learned potential PET-MAD ranked its faces and endings, and with D3 chose the arrangement, and but for magnetic metals and some other magnets set the film's thinning and inner displacements and each slab's far face, which DFT holds as they are. r²SCAN+rVV10 in our DFT code (PAW, 480 eV, dipole correction) relaxed up to 6 Å on each side of the interface, and the same atoms of each slab alone, for up to three pairs of endings. The values are those of the pair with the highest work of separation less the cost of its two cuts, which is the potential's less what the bare slabs gain in DFT. Band edges are those of the unstrained bulk crystals in HSE06, plus any spin–orbit shift from r²SCAN in VASP, lined up by the atoms' potentials in each slab's middle, and followed to the interface along any field there.", "check_against_measurements": {"summary": "The valence offsets were compared with published measurements on 103 pairs, whatever face was measured, and the conduction offsets on 40, many of them derived from measured gaps. They were 0.91 and 0.93 eV off (root mean square). Half of the valence offsets were within 0.38 eV, but 19 missed by over 1 eV, and the worst by 3.9 eV. Sorted afterwards, those with a face that is said to be made neutral by a partly filled plane, or with a warning of a field, did no better than predicting no change, and those with a gap of over 6 eV were about 1.2 eV off. The work and the dipole are unchecked. About a fifth of the library was added after this comparison: most of its magnets, ordered alloys and semimetals, every crystal of over 24 atoms, and those with Pr, Nd or a noble gas.", "properties": {"valence offset": {"bar": "missed, with a mean error in a change of 0.92 eV, against a bar of 0.35 and 1.76 for predicting no change", "least_change_taken_as_resolved": "0.95 eV"}, "conduction offset": {"bar": "missed, with a mean error in a change of 0.70 eV, against a bar of 0.35 and 1.42 for predicting no change", "least_change_taken_as_resolved": "0.95 eV"}}}, "known_limit": "Our DFT code often warns that a k-mesh, which is shifted off Γ, lacks the crystal's symmetry. For 107 bulk crystals with that warning, the HSE06 gaps were within 0.1 eV of VASP's. Its effect on the slabs is untested.", "warnings": ["Nothing tests how far the two crystals would react in time, or whether this interface could be grown. Other faces, endings or oxygen contents can give very different values."], "caution": "Some of these results are doubtful; see the notes after them.", "substrate": {"formula": "Ag2ZnSnS4", "space_group": "I-42m", "lattice_lengths_A": [5.451, 5.451, 12.152], "face": "(110)", "cells_in_the_ending": 1, "outer_planes_before_relaxing": "AgS, ZnSnS₂ at 2.0 Å (the cut goes through a plane of Ag₂S₂, and leaves it partly filled, with AgS)", "on_the_relaxed_bare_face": "each element's outermost atom lies at a depth of 0.0 Å for S, 0.9 Å for Ag, 2.0 Å for Sn and 2.6 Å for Zn", "hse06_gap_eV": 1.32, "r2scan_rvv10_gap_without_spin_orbit_coupling_eV": 0.64, "spin_orbit_coupling_included": true, "bare_ionisation_energy_eV": 6.53, "bare_electron_affinity_eV": 5.2}, "film": {"formula": "Sr3P4", "space_group": "Fdd2", "lattice_lengths_A": [14.271, 17.356, 5.837], "face": "(110)", "cells_in_the_ending": 1, "outer_planes_before_relaxing": "P, Sr₂ at 0.7 Å, P₃ at 1.7 Å, Sr₂ at 2.6 Å", "on_the_relaxed_bare_face": "each element's outermost atom lies at a depth of 0.0 Å for P and 0.7 Å for Sr", "note": "The lattice lengths are the unstrained crystal's, and the bare levels the strained film's.", "hse06_gap_eV": 1.5, "r2scan_rvv10_gap_without_spin_orbit_coupling_eV": 1.08, "spin_orbit_coupling_included": true, "bare_ionisation_energy_eV": 4.06, "bare_electron_affinity_eV": 2.56}, "fit": "2 cells of Sr₃P₄(110) on 3 of Ag₂ZnSnS₄(110), with [001] along [001], in 140.5 Å² and 256 atoms; the film is strained by +4.1% and +2.9% in the plane and −1.6% along its normal", "values": {"valence_offset_eV": 0.61, "conduction_offset_eV": 0.79, "work_of_separation_J_per_m2": 1.08, "shortest_distance_across_A": 2.33, "interface_dipole_eV": -1.85, "alignment": "staggered (type II), with the lower conduction edge in Ag₂ZnSnS₄ and the higher valence edge in Sr₃P₄"}, "standard_errors": {}, "definitions": {"valence_offset_eV": "The film's valence edge less the substrate's.", "conduction_offset_eV": "The film's conduction edge less the substrate's.", "work_of_separation_J_per_m2": "The energy to part the interface into two relaxed slabs, with the film still strained.", "shortest_distance_across_A": "The shortest distance between an atom of the substrate and one of the film.", "interface_dipole_eV": "How far joining raises the film's levels against the substrate's, from where a common vacuum level puts them."}, "search": ["the learned potential PET-MAD, with D3's dispersion, relaxed 32 placings, and has a work of separation of 1.14 J/m² for this one", "Ag₂ZnSnS₄ ends, before relaxing and in one cell of its face, in AgS, ZnSnS₂ at 2.0 Å (the cut goes through a plane of Ag₂S₂, and leaves it partly filled, with AgS)", "Sr₃P₄ ends, before relaxing and in one cell of its face, in P, Sr₂ at 0.7 Å, P₃ at 1.7 Å, Sr₂ at 2.6 Å"], "other_endings": [], "bonding": "shortest distance across 2.33 Å (P–Ag, the film's atom first); contacts within 1.17 times their covalent radii and 0.7 Å of both atoms' shortest: P–Ag 2.1 per nm² at 2.33–2.57 Å, Sr–S 9.3 per nm² at 2.96–3.42 Å, Sr–Ag 2.1 per nm² at 3.21–3.53 Å, Sr–Zn 0.7 per nm² at 3.35 Å, Sr–Sn 1.4 per nm² at 3.74–3.82 Å", "structure": {"cell_A": [[-10.261, 6.509, 0.0], [-1.063, -13.019, 0.0], [0.0, 0.0, 60.48]], "symbols": "S Ag Zn Sn S S S Ag Ag S Zn Sn S S S Ag Ag S Zn Sn S S S Ag Ag S Zn Sn S S S Ag Ag S Zn Sn S S S Ag Ag S Zn Sn S S Ag S S Ag Zn Sn S S S Ag Ag S Zn Sn S S S Ag Ag S Zn Sn S S S Ag Ag S Zn Sn S S S Ag Ag S Zn Sn S S S Ag Ag S Zn Sn S S Ag S S Ag Zn Sn S S S Ag Ag S Zn Sn S S S Ag Ag S Zn Sn S S S Ag Ag S Zn Sn S S S Ag Ag S Zn Sn S S S Ag Ag S Zn Sn S S Ag S P Sr Sr P P P Sr Sr P P P Sr Sr P P Sr Sr P P P Sr Sr P P P Sr Sr P P Sr Sr P P P Sr Sr P P P Sr Sr P P Sr Sr P P P Sr Sr P P P Sr Sr P P Sr Sr P P P Sr Sr P P P Sr Sr P P Sr Sr P P P Sr Sr P P P Sr Sr P P Sr Sr P P P Sr Sr P P P Sr Sr P P Sr Sr P P P Sr Sr P P P Sr Sr P", "substrate_atoms": 144, "positions_from_the_learned_potential_A": [[-6.23, -0.9, 7.74], [-4.08, -0.78, 8.6], [-2.35, -3.22, 10.36], [-7.07, -0.02, 9.73], [-2.15, -0.98, 9.92], [-4.26, -4.11, 9.59], [-0.81, -4.03, 11.81], [-5.47, -3.24, 11.61], [-3.67, -0.08, 11.78], [-6.08, -0.77, 11.84], [-7.2, -0.0, 13.73], [-2.06, -3.25, 13.73], [-4.3, -4.17, 13.73], [-2.19, -0.84, 13.73], [-6.01, -0.75, 15.61], [-3.6, -0.0, 15.66], [-5.66, -3.25, 15.66], [-0.88, -4.0, 15.71], [-2.06, -3.25, 17.59], [-7.2, -0.0, 17.59], [-2.24, -0.92, 17.59], [-4.25, -4.09, 17.59], [-0.88, -4.0, 19.47], [-5.66, -3.25, 19.51], [-3.6, -0.0, 19.51], [-6.01, -0.75, 19.56], [-7.2, -0.0, 21.44], [-2.06, -3.25, 21.44], [-4.3, -4.17, 21.44], [-2.19, -0.84, 21.44], [-6.01, -0.75, 23.32], [-3.6, -0.0, 23.37], [-5.66, -3.25, 23.37], [-0.88, -4.0, 23.42], [-2.06, -3.25, 25.3], [-7.2, -0.0, 25.3], [-2.24, -0.92, 25.3], [-4.25, -4.09, 25.3], [-0.57, -3.91, 27.01], [-5.77, -3.4, 27.35], [-3.46, 0.05, 27.3], [-5.88, -0.85, 27.15], [-4.23, -6.43, 28.98], [-1.68, -3.26, 29.01], [-3.99, -4.08, 29.04], [-2.19, -0.86, 29.32], [-2.94, -6.03, 31.44], [-0.91, -3.76, 31.24], [-9.3, 5.61, 7.74], [-8.21, -7.29, 8.6], [-5.41, 3.29, 10.36], [-11.2, -6.53, 9.73], [-6.28, -7.49, 9.92], [-7.32, 2.4, 9.59], [-4.93, -10.54, 11.81], [-8.53, 3.27, 11.61], [-7.8, -6.58, 11.78], [-9.14, 5.74, 11.84], [-11.32, -6.51, 13.73], [-5.13, 3.25, 13.73], [-7.37, 2.34, 13.73], [-6.32, -7.35, 13.73], [-10.14, -7.26, 15.61], [-7.73, -6.51, 15.66], [-8.73, 3.25, 15.66], [-5.01, -10.51, 15.71], [-5.13, 3.25, 17.59], [-10.26, 6.51, 17.59], [-6.37, -7.43, 17.59], [-7.32, 2.42, 17.59], [-3.95, 2.51, 19.47], [-8.73, 3.25, 19.51], [-7.73, -6.51, 19.51], [-9.08, 5.76, 19.56], [-11.32, -6.51, 21.44], [-5.13, 3.25, 21.44], [-7.37, 2.34, 21.44], [-6.32, -7.35, 21.44], [-10.14, -7.26, 23.32], [-7.73, -6.51, 23.37], [-8.73, 3.25, 23.37], [-3.95, 2.51, 23.42], [-6.19, -9.76, 25.3], [-11.32, -6.51, 25.3], [-6.37, -7.43, 25.3], [-7.32, 2.42, 25.3], [-4.08, 2.46, 27.15], [-8.31, 3.36, 27.46], [-7.62, -6.69, 27.44], [-10.19, -7.18, 27.36], [-6.88, -0.06, 29.05], [-4.8, 2.88, 29.5], [-7.23, 2.25, 29.41], [-6.2, -7.59, 29.35], [-3.81, 0.59, 30.89], [-5.98, -0.75, 31.13], [-3.17, -7.41, 7.74], [-1.02, -7.29, 8.6], [-9.54, -3.22, 10.36], [-4.01, -6.53, 9.73], [-9.35, -0.98, 9.92], [-1.19, -10.62, 9.59], [-8.0, -4.03, 11.81], [-2.4, -9.75, 11.61], [-0.6, -6.58, 11.78], [-3.01, -7.28, 11.84], [-4.13, -6.51, 13.73], [-9.26, -3.25, 13.73], [-1.24, -10.68, 13.73], [-9.38, -0.84, 13.73], [-2.95, -7.26, 15.61], [-10.79, -0.0, 15.66], [-2.6, -9.76, 15.66], [-8.08, -4.0, 15.71], [-9.26, -3.25, 17.59], [-4.13, -6.51, 17.59], [-9.43, -0.92, 17.59], [-1.19, -10.6, 17.59], [-8.08, -4.0, 19.47], [-2.6, -9.76, 19.51], [-10.79, -0.0, 19.51], [-2.95, -7.26, 19.56], [-4.13, -6.51, 21.44], [-9.26, -3.25, 21.44], [-1.24, -10.68, 21.44], [-9.38, -0.84, 21.44], [-2.95, -7.26, 23.32], [-10.79, -0.0, 23.37], [-2.6, -9.76, 23.37], [-8.08, -4.0, 23.42], [-9.26, -3.25, 25.3], [-4.13, -6.51, 25.3], [-9.43, -0.92, 25.3], [-1.19, -10.6, 25.3], [-8.2, -4.1, 27.2], [-2.82, -9.78, 26.99], [-10.77, 0.09, 27.24], [-2.9, -7.23, 27.26], [-1.45, -12.65, 28.69], [-9.55, -3.14, 29.02], [-1.61, -10.46, 29.17], [-9.2, -0.74, 29.04], [-6.31, -3.24, 30.39], [-8.65, -4.04, 30.99], [-9.97, -6.09, 52.74], [-10.31, 4.43, 51.96], [-9.49, -3.23, 51.97], [-6.2, -8.84, 51.1], [-1.44, -7.03, 51.22], [-1.67, -4.78, 51.22], [-8.29, -6.65, 50.32], [-9.14, 0.53, 50.09], [-0.92, -3.61, 49.4], [-8.98, 3.52, 49.48], [-5.29, -7.72, 49.3], [-0.68, -0.53, 48.43], [-2.52, -6.26, 48.42], [-9.31, -5.52, 47.65], [-9.9, -0.65, 47.4], [-6.3, -6.53, 46.69], [-9.6, 2.43, 46.62], [-1.02, -6.64, 45.72], [-6.63, 1.67, 45.71], [-6.92, 3.91, 45.71], [-8.35, -1.11, 44.84], [-10.17, -6.8, 44.83], [-7.17, -7.83, 43.97], [-5.03, -7.12, 43.94], [-10.5, 1.08, 43.95], [-6.96, -4.77, 43.04], [-7.73, 2.59, 42.98], [-9.42, 0.07, 42.27], [-9.97, 4.92, 41.97], [-1.24, -4.22, 41.27], [-10.73, -5.02, 41.2], [-6.21, 2.18, 40.29], [-7.76, -5.78, 40.29], [-2.92, -6.8, 40.28], [-8.41, 4.45, 39.41], [-10.24, -1.24, 39.41], [-2.11, -5.52, 38.54], [-10.22, 1.71, 38.52], [-5.43, 3.39, 38.52], [-1.9, -2.46, 37.62], [-8.86, -4.87, 37.55], [-9.51, 5.61, 36.85], [-5.93, -5.91, 36.79], [-7.58, -8.45, 35.88], [-10.72, 0.58, 35.8], [-7.26, -5.4, 35.05], [-7.88, -0.19, 34.74], [-8.14, 2.05, 34.79], [-4.52, -6.55, 34.23], [-10.28, 4.4, 33.79], [-7.29, 3.34, 33.11], [-6.23, -9.05, 33.19], [-1.61, -7.15, 33.48], [-7.77, -6.78, 31.75], [-8.8, 0.8, 31.67], [-1.02, -7.69, 31.46], [-4.84, -9.35, 52.74], [-5.18, 1.17, 51.96], [-4.36, -6.48, 51.97], [-1.07, -12.09, 51.1], [-6.57, -3.78, 51.22], [-6.8, -1.52, 51.22], [-3.16, -9.9, 50.32], [-4.01, -2.72, 50.09], [-6.05, -0.36, 49.4], [-3.85, 0.27, 49.48], [-10.42, -4.47, 49.3], [-5.81, 2.72, 48.43], [-7.65, -3.0, 48.42], [-4.18, -8.77, 47.65], [-4.77, -3.9, 47.4], [-1.17, -9.79, 46.69], [-4.47, -0.82, 46.62], [-6.15, -3.39, 45.72], [-1.5, -1.58, 45.71], [-1.79, 0.65, 45.71], [-3.22, -4.37, 44.84], [-5.04, -10.06, 44.83], [-2.04, -11.09, 43.97], [-10.16, -3.86, 43.94], [-5.37, -2.17, 43.95], [-1.83, -8.03, 43.04], [-2.6, -0.67, 42.98], [-4.29, -3.18, 42.27], [-4.84, 1.66, 41.97], [-6.37, -0.97, 41.27], [-5.6, -8.28, 41.2], [-1.08, -1.08, 40.29], [-2.63, -9.03, 40.29], [-8.05, -3.54, 40.28], [-3.28, 1.2, 39.41], [-5.1, -4.49, 39.41], [-7.24, -2.27, 38.54], [-5.09, -1.55, 38.52], [-0.3, 0.14, 38.52], [-7.03, 0.79, 37.62], [-3.73, -8.12, 37.55], [-4.4, 2.36, 36.86], [-10.94, -2.58, 36.51], [-2.33, -11.68, 35.78], [-5.64, -2.7, 35.78], [-2.25, -8.69, 34.98], [-2.64, -3.34, 34.82], [-3.04, -1.14, 34.83], [-9.57, -2.86, 33.58], [-5.23, 1.03, 33.88], [-2.28, 0.17, 33.06], [-1.23, -12.24, 32.94], [-6.42, -4.23, 33.4], [-2.99, -9.9, 31.95], [-3.64, -2.6, 32.02], [-5.29, -5.15, 31.75]], "relaxed_positions_A": [[-6.23, -0.9, 7.74], [-4.08, -0.78, 8.6], [-2.35, -3.22, 10.36], [-7.07, -0.02, 9.73], [-2.15, -0.98, 9.92], [-4.26, -4.11, 9.59], [-0.81, -4.03, 11.81], [-5.47, -3.24, 11.61], [-3.67, -0.08, 11.78], [-6.08, -0.77, 11.84], [-7.2, 0.0, 13.73], [-2.06, -3.25, 13.73], [-4.3, -4.17, 13.73], [-2.19, -0.84, 13.73], [-6.01, -0.75, 15.61], [-3.6, 0.0, 15.66], [-5.66, -3.25, 15.66], [-0.88, -4.0, 15.71], [-2.06, -3.25, 17.59], [-7.2, 0.0, 17.59], [-2.24, -0.92, 17.59], [-4.25, -4.09, 17.59], [-0.88, -4.0, 19.47], [-5.66, -3.25, 19.51], [-3.6, 0.0, 19.51], [-6.01, -0.75, 19.56], [-7.2, 0.0, 21.44], [-2.06, -3.25, 21.44], [-4.3, -4.17, 21.44], [-2.19, -0.84, 21.44], [-6.01, -0.75, 23.32], [-3.6, 0.0, 23.37], [-5.66, -3.25, 23.37], [-0.88, -4.0, 23.42], [-2.06, -3.25, 25.3], [-7.2, 0.0, 25.3], [-2.24, -0.92, 25.3], [-4.25, -4.09, 25.3], [-0.53, -3.93, 26.94], [-5.83, -3.42, 27.31], [-3.49, 0.03, 27.32], [-5.94, -0.84, 27.19], [-4.34, -6.37, 28.88], [-1.62, -3.19, 28.94], [-3.95, -3.98, 28.98], [-2.12, -0.81, 29.29], [-2.96, -5.41, 30.99], [-0.89, -3.75, 31.19], [-9.3, 5.61, 7.74], [-8.21, -7.29, 8.6], [-5.41, 3.29, 10.36], [-11.2, -6.53, 9.73], [-6.28, -7.49, 9.92], [-7.32, 2.4, 9.59], [-4.93, -10.54, 11.81], [-8.53, 3.27, 11.61], [-7.8, -6.58, 11.78], [-9.14, 5.74, 11.84], [-11.32, -6.51, 13.73], [-5.13, 3.25, 13.73], [-7.37, 2.34, 13.73], [-6.32, -7.35, 13.73], [-10.14, -7.26, 15.61], [-7.73, -6.51, 15.66], [-8.73, 3.25, 15.66], [-5.01, -10.51, 15.71], [-5.13, 3.25, 17.59], [-10.26, 6.51, 17.59], [-6.37, -7.43, 17.59], [-7.32, 2.42, 17.59], [-3.95, 2.51, 19.47], [-8.73, 3.25, 19.51], [-7.73, -6.51, 19.51], [-9.08, 5.76, 19.56], [-11.32, -6.51, 21.44], [-5.13, 3.25, 21.44], [-7.37, 2.34, 21.44], [-6.32, -7.35, 21.44], [-10.14, -7.26, 23.32], [-7.73, -6.51, 23.37], [-8.73, 3.25, 23.37], [-3.95, 2.51, 23.42], [-6.19, -9.76, 25.3], [-11.32, -6.51, 25.3], [-6.37, -7.43, 25.3], [-7.32, 2.42, 25.3], [-4.09, 2.45, 27.14], [-8.3, 3.37, 27.47], [-7.56, -6.62, 27.44], [-10.15, -7.17, 27.35], [-7.01, -0.03, 29.06], [-4.83, 2.89, 29.53], [-7.27, 2.28, 29.42], [-6.22, -7.58, 29.36], [-3.89, 0.48, 30.64], [-6.04, -0.72, 31.12], [-3.17, -7.41, 7.74], [-1.02, -7.29, 8.6], [-9.54, -3.22, 10.36], [-4.01, -6.53, 9.73], [-9.35, -0.98, 9.92], [-1.19, -10.62, 9.59], [-8.0, -4.03, 11.81], [-2.4, -9.75, 11.61], [-0.6, -6.58, 11.78], [-3.01, -7.28, 11.84], [-4.13, -6.51, 13.73], [-9.26, -3.25, 13.73], [-1.24, -10.68, 13.73], [-9.38, -0.84, 13.73], [-2.95, -7.26, 15.61], [-10.79, 0.0, 15.66], [-2.6, -9.76, 15.66], [-8.08, -4.0, 15.71], [-9.26, -3.25, 17.59], [-4.13, -6.51, 17.59], [-9.43, -0.92, 17.59], [-1.19, -10.6, 17.59], [-8.08, -4.0, 19.47], [-2.6, -9.76, 19.51], [-10.79, 0.0, 19.51], [-2.95, -7.26, 19.56], [-4.13, -6.51, 21.44], [-9.26, -3.25, 21.44], [-1.24, -10.68, 21.44], [-9.38, -0.84, 21.44], [-2.95, -7.26, 23.32], [-10.79, 0.0, 23.37], [-2.6, -9.76, 23.37], [-8.08, -4.0, 23.42], [-9.26, -3.25, 25.3], [-4.13, -6.51, 25.3], [-9.43, -0.92, 25.3], [-1.19, -10.6, 25.3], [-8.25, -4.06, 27.25], [-2.83, -9.75, 27.01], [-10.73, 0.08, 27.29], [-2.9, -7.2, 27.26], [-1.36, -12.61, 28.73], [-9.58, -3.12, 29.09], [-1.63, -10.43, 29.18], [-9.33, -0.72, 29.24], [-6.46, -3.15, 30.43], [-8.76, -4.1, 31.06], [-9.8, -6.24, 52.69], [-10.14, 4.28, 51.9], [-9.32, -3.38, 51.92], [-6.03, -8.99, 51.04], [-1.27, -7.18, 51.17], [-1.51, -4.93, 51.17], [-8.13, -6.8, 50.27], [-8.97, 0.38, 50.03], [-0.76, -3.76, 49.35], [-8.82, 3.37, 49.43], [-5.12, -7.87, 49.25], [-0.51, -0.68, 48.38], [-2.35, -6.41, 48.37], [-9.15, -5.67, 47.6], [-9.74, -0.8, 47.35], [-6.14, -6.68, 46.64], [-9.44, 2.28, 46.57], [-0.85, -6.79, 45.66], [-6.47, 1.52, 45.66], [-6.75, 3.76, 45.66], [-8.18, -1.26, 44.79], [-10.0, -6.95, 44.78], [-7.01, -7.98, 43.91], [-4.86, -7.26, 43.89], [-10.33, 0.93, 43.9], [-6.8, -4.92, 42.99], [-7.56, 2.44, 42.92], [-9.26, -0.08, 42.22], [-9.8, 4.77, 41.92], [-1.08, -4.37, 41.22], [-10.57, -5.17, 41.14], [-6.05, 2.03, 40.24], [-7.6, -5.93, 40.24], [-2.75, -6.95, 40.23], [-8.25, 4.3, 39.36], [-10.07, -1.39, 39.36], [-1.94, -5.67, 38.49], [-10.06, 1.56, 38.47], [-5.27, 3.24, 38.47], [-1.74, -2.61, 37.57], [-8.69, -5.02, 37.5], [-9.35, 5.49, 36.78], [-5.77, -6.02, 36.6], [-7.36, -8.57, 35.8], [-10.63, 0.51, 35.72], [-7.16, -5.49, 34.91], [-7.75, -0.3, 34.76], [-8.01, 1.94, 34.84], [-4.25, -6.55, 33.95], [-10.16, 4.27, 33.86], [-7.2, 3.21, 33.11], [-6.11, -9.22, 33.02], [-1.08, -7.38, 33.12], [-7.79, -6.87, 31.88], [-8.69, 0.8, 31.84], [-2.31, -7.6, 31.46], [-4.67, -9.5, 52.69], [-5.01, 1.02, 51.9], [-4.19, -6.63, 51.92], [-0.9, -12.24, 51.04], [-6.4, -3.93, 51.17], [-6.64, -1.67, 51.17], [-2.99, -10.05, 50.27], [-3.84, -2.87, 50.03], [-5.89, -0.5, 49.35], [-3.69, 0.12, 49.43], [-10.26, -4.62, 49.25], [-5.64, 2.57, 48.38], [-7.48, -3.15, 48.37], [-4.02, -8.92, 47.6], [-4.61, -4.05, 47.35], [-1.01, -9.94, 46.64], [-4.31, -0.97, 46.57], [-5.98, -3.54, 45.66], [-1.34, -1.73, 45.66], [-1.62, 0.51, 45.66], [-3.05, -4.52, 44.79], [-4.87, -10.21, 44.78], [-1.87, -11.24, 43.91], [-9.99, -4.01, 43.89], [-5.2, -2.32, 43.9], [-1.67, -8.18, 42.99], [-2.43, -0.82, 42.92], [-4.13, -3.33, 42.22], [-4.67, 1.51, 41.92], [-6.21, -1.11, 41.22], [-5.44, -8.42, 41.14], [-0.92, -1.23, 40.24], [-2.47, -9.18, 40.24], [-7.88, -3.69, 40.23], [-3.12, 1.05, 39.36], [-4.94, -4.64, 39.36], [-7.07, -2.42, 38.49], [-4.93, -1.7, 38.47], [-0.14, -0.01, 38.47], [-6.87, 0.64, 37.57], [-3.56, -8.27, 37.5], [-4.21, 2.23, 36.78], [-10.92, -2.65, 36.41], [-2.23, -11.82, 35.78], [-5.44, -2.93, 35.83], [-1.98, -8.65, 34.74], [-2.5, -3.61, 34.77], [-2.89, -1.38, 34.85], [-9.22, -3.14, 33.82], [-5.13, 0.91, 33.92], [-2.2, -0.04, 33.15], [-1.15, -12.42, 32.92], [-6.33, -4.13, 33.36], [-3.08, -10.31, 31.99], [-3.7, -2.56, 32.08], [-5.41, -5.1, 31.67]], "largest_force_eV_per_A": 0.073}, "notes_on_the_results": {"warnings": ["Ag₂ZnSnS₄'s bare levels, and so the dipole, are those of its partly filled plane, and may be far from a real surface's. So may the line-up, where the crystals hardly bond.", "The joined cell has rearranged, moving an atom of Ag in Ag₂ZnSnS₄ by 5.0 Å and an atom of P in Sr₃P₄ by 2.3 Å, and another search could end elsewhere."]}, "run_times": ["structure search with the learned potential PET-MAD and D3 (256 atoms): 830 s on 16 vCPUs (AMD EPYC).", "r²SCAN+rVV10 potentials and edges of a bulk crystal in our DFT code, 2 runs (8 to 14 atoms): 5 to 8 s each on 16 vCPUs (AMD EPYC).", "HSE06 band edges of a bulk crystal in our DFT code, 2 runs (8 to 14 atoms): 12 to 17 s each on 16 vCPUs (AMD EPYC).", "r²SCAN+rVV10 relaxation of a slab in our DFT code, 3 runs (112 to 256 atoms): 89 to 3,952 s each on 16 vCPUs (AMD EPYC, Intel Xeon).", "r²SCAN+rVV10 single point of a slab in our DFT code, 3 runs (112 to 256 atoms): 81 to 465 s each on 16 vCPUs (AMD EPYC, Intel Xeon)."]}